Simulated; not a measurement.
{"formula": "Fr2KGdCl6", "space_group": "Fm-3m", "property": "orbital make-up of the electronic states", "method": {"name": "r²SCAN+rVV10, with Löwdin's projections of the states", "program": "our DFT code", "known_error": "In our tests on 61 crystals, our DFT code and VASP agreed within 0.05 eV on a centre and 1 point on a share nine times in ten, but another choice of orbitals often changes a share by 10 to 60% of itself, and typically moves a centre by 0.1 eV, or by 0.3 for an early metal's d and 0.7 for a metal's p."}, "notes": ["Our DFT code projects the states on free atoms' orbitals, made orthogonal by Löwdin's method, and our own script averages over energy, so counts and shares are approximate.", "A shell's centre is the mean energy of the middle 80% of its filled states, over all its element's atoms, and its marks are the means around their 10% and 90% points. Its count includes its share of the bonds, so a formally empty shell has one too.", "r²SCAN puts Gd's filled 4f states about 3 eV too high, and its empty ones too low.", "Energies are from the valence-band top, and states are counted down to −12 eV, or −17 for K 3p, Gd 5d and Cl 3p. A shell may have gaps between its marks, so its centre is a mean and needn't be a level. Weight in a distant band can pull a mark far out, and the centre too.", "The shares of the highest filled and the lowest empty state are means over any states that are degenerate with them. Those within 0.3 eV can differ, since a flatter band nearby can outweigh that state.", "The rest of the states lies in shells that aren't named, such as most elements' outer s, or in no orbital, as between the atoms. Most metals' empty p shells aren't projected on, so their neighbours' counts and shares take in part of that weight.", "The d shell of Gd is wide enough to take in part of the neighbours' states, so its weight in the filled states can be too high.", "These states are calculated without spin–orbit coupling, which would split Gd 4f.", "The remaining notes are on the crystal's structure and ground state.", "Nearly all the compounds of Fr from which the hull is built are copies of like elements' compounds, so a missing competing phase is likelier than usual.", "The gap of a halide in r²SCAN+rVV10 is typically 25 to 35% too narrow, by our tests.", "With spin–orbit coupling a gap in r²SCAN+rVV10 is usually too narrow, so it needn't be nearer the real one than the gap without.", "r²SCAN+rVV10 can choose the wrong magnetic order, or give one to a crystal that really has none."], "caution": "The crystal's structure or ground state is in some doubt; see the notes after the results.", "values": {"filled_shells": {"K 3p": {"electrons_per_atom": 6.0, "centre_eV": -10.58, "lower_mark_eV": -10.8, "upper_mark_eV": -10.5}, "Gd 5d": {"electrons_per_atom": 1.7, "centre_eV": null, "lower_mark_eV": null, "upper_mark_eV": -1.1}, "Gd 4f": {"electrons_per_atom": 7.1, "centre_eV": -2.51, "lower_mark_eV": -2.6, "upper_mark_eV": -2.2}, "Cl 3p": {"electrons_per_atom": 5.6, "centre_eV": -0.8, "lower_mark_eV": -1.7, "upper_mark_eV": -0.2}}, "shares_within_0.3_eV_of_the_valence_band_top_percent": {"Cl 3p": 98, "Gd 4f": 1, "the rest": 1}, "shares_within_0.3_eV_of_the_conduction_band_bottom_percent": {"Gd 4f": 98, "Cl 3p": 1, "the rest": 1}, "shares_of_the_highest_filled_state_percent": {"Cl 3p": 100}, "shares_of_the_lowest_empty_state_percent": {"Gd 4f": 99, "the rest": 1}, "other_spins_edge_below_the_valence_band_top_eV": 0.0, "other_spins_edge_above_the_conduction_band_bottom_eV": 0.97, "top_and_bottom_have_opposite_spins": true}, "structure": {"cell": {"a": 11.166}, "sites": [["Fr", "8c", 0.25, 0.25, 0.25], ["K", "4a", 0, 0, 0], ["Gd", "4b", 0.5, 0.5, 0.5], ["Cl", "24e", 0.2629, 0, 0]], "relaxed_in": "r²SCAN+rVV10", "starting_structure": "a guess, made by putting other elements into another crystal's structure, with its cell estimated from like compounds, by learned potentials and a fit to DFT's volumes"}, "ground_state": {"method": "r²SCAN+rVV10", "program": "our DFT code", "energy_above_hull_meV_per_atom": 0, "magnetic_order": "ferromagnetic", "kind_of_order_is_decided_in_this_method": false}, "notes_on_the_results": {"notes": ["Part of Gd 5d lies far down, among the s bands, which pull its lower mark down to −13.1 eV, and can pull its centre too, which comes out at −3.11 eV, so neither is given as a value.", "The highest energy at which K 3p holds most of the states is −10.53 eV, and the next band begins 5.55 eV above that.", "The remaining notes are on the crystal's structure and ground state.", "The magnetic order is undecided, since the lowest states are too close to rank with confidence. The spins lie 7.9 Å or more apart and hardly couple, so they would be paramagnetic at all but the lowest temperatures."]}, "run_times": {"this_property": ["Our DFT code, r²SCAN+rVV10 single point with density of states (10 atoms, 4×4×4 k-mesh, 9×9×9 k-mesh for the density of states, spin-polarised): 41 s on 16 vCPUs (Intel Xeon)."]}}